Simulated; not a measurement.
{"property": "energy of a planar fault in a random alloy", "host": "W", "host_structure": "bcc", "alloy": "none", "fault": "midpoint of the slip by 1/2[1 -1 1] on (1 1 0)", "series": ["The midpoint of the slip by 1/2[1 -1 1] on (1 1 0) in bcc W(1−x)Ti(x)", "The midpoint of the slip by 1/2[1 -1 1] on (1 1 0) in bcc W(1−x)Re(x)"], "definition": "The energy is the excess over the same cell before it slips, for each unit of area. The midpoint lies at or near the top of the slip's barrier. This is a pure end of the alloys' series, in their cell and settings, which are less converged than those of a pure crystal's own record.", "method": "r²SCAN, with plane waves and PAW, in a leaning periodic cell of 72 atoms with no vacuum, and one fault in its 13 Å. Its volume and atoms were relaxed. After each slip the atoms and the cell's height relaxed again, with each atomic plane's centre held sideways. The plane waves faded out smoothly about a cutoff of 330 eV, with Gaussian smearing of 0.2 eV, and energies are taken to zero width. It was relaxed on 3×3×2 k-points, and its energy is on 6×5×4. The DFT code's search for lower electronic states ran on each final structure, on the coarser mesh, and included magnetic ones. PBEsol and RPBE repeated it as single points on r²SCAN's structures, at 330 and 330 eV. The structures were scaled by 0.995 for PBEsol and 1.009 for RPBE, which brings the pure host to that functional's own volume. There is no spin–orbit coupling, and no vibration or temperature.", "known_errors": "The energy of slip hasn't been checked against measurements. Denser k-meshes moved three metallic alloys' energies by about 2 mJ/m² or less, which is up to a third of a small one. Six pure metals in this short cell were within 3 mJ/m² of their own records, which is 16% for Ag. Dilute cells from different seeds can be alike, and then understate the error. ", "fault_energy_mJ_per_m2": {"r2SCAN": 1951, "PBEsol": 1829, "RPBE": 1709}, "agreement": "The methods agree on the sign. They span 242, or 13% of their mean size.", "at_the_fault_r2SCAN": {"on_the_coarser_mesh_mJ_per_m2": 1955, "expansion_along_the_normal_ang": 0.19, "bonds_across_a_plane": {"W–W": {"count": 24.0, "mean_ang": 2.797}}}, "before_the_slip_r2SCAN": {"a_ang": 3.169, "a_over_the_host's": 1.0, "bonds_in_the_cell": {"W–W": {"count": 288.0, "mean_ang": 2.744}}, "mean_bader_charges_e": {"W": 0.0}, "cell_ang": [[7.318, -5.175, 0.0], [1.83, 10.35, 0.0], [0.0, 0.0, 13.445]], "atoms_ang": ["W 0.915 1.294 1.120", "W 7.318 -1.294 1.120", "W 3.659 1.294 1.120", "W 2.744 3.881 1.120", "W 6.404 1.294 1.120", "W 5.489 3.881 1.120", "W 1.830 6.469 1.120", "W 8.233 3.881 1.120", "W 4.574 6.469 1.120", "W 1.830 -1.294 1.120", "W 5.489 -3.881 1.120", "W 4.574 -1.294 1.120", "W 0.000 0.000 3.361", "W 6.404 -2.587 3.361", "W 2.744 0.000 3.361", "W 1.830 2.587 3.361", "W 5.489 0.000 3.361", "W 4.574 2.587 3.361", "W 0.915 5.175 3.361", "W 7.318 2.587 3.361", "W 3.659 5.175 3.361", "W 2.744 7.762 3.361", "W 6.404 5.175 3.361", "W 3.659 -2.587 3.361", "W 0.915 1.294 5.602", "W 7.318 -1.294 5.602", "W 3.659 1.294 5.602", "W 2.744 3.881 5.602", "W 6.404 1.294 5.602", "W 5.489 3.881 5.602", "W 1.830 6.469 5.602", "W 8.233 3.881 5.602", "W 4.574 6.469 5.602", "W 1.830 -1.294 5.602", "W 5.489 -3.881 5.602", "W 4.574 -1.294 5.602", "W 0.000 0.000 7.843", "W 6.404 -2.587 7.843", "W 2.744 0.000 7.843", "W 1.830 2.587 7.843", "W 5.489 0.000 7.843", "W 4.574 2.587 7.843", "W 0.915 5.175 7.843", "W 7.318 2.587 7.843", "W 3.659 5.175 7.843", "W 2.744 7.762 7.843", "W 6.404 5.175 7.843", "W 3.659 -2.587 7.843", "W 0.915 1.294 10.083", "W 7.318 -1.294 10.083", "W 3.659 1.294 10.083", "W 2.744 3.881 10.083", "W 6.404 1.294 10.083", "W 5.489 3.881 10.083", "W 1.830 6.469 10.083", "W 8.233 3.881 10.083", "W 4.574 6.469 10.083", "W 1.830 -1.294 10.083", "W 5.489 -3.881 10.083", "W 4.574 -1.294 10.083", "W 0.000 0.000 12.324", "W 6.404 -2.587 12.324", "W 2.744 0.000 12.324", "W 1.830 2.587 12.324", "W 5.489 0.000 12.324", "W 4.574 2.587 12.324", "W 0.915 5.175 12.324", "W 7.318 2.587 12.324", "W 3.659 5.175 12.324", "W 2.744 7.762 12.324", "W 6.404 5.175 12.324", "W 3.659 -2.587 12.324"]}, "run_times": ["r²SCAN relaxation of the perfect crystal, in the DFT code (1 atoms): 11 s on 8 vCPUs (AMD EPYC).", "r²SCAN relaxation and single point of the perfect alloy, in the DFT code (72 atoms): 199 s on 16 vCPUs (AMD EPYC).", "r²SCAN relaxation and single point of the alloy, slipped on one plane, in the DFT code (72 atoms): 324 s on 16 vCPUs (AMD EPYC).", "PBEsol search for the perfect crystal's volume, in the DFT code (1 atoms): 5 s on 8 vCPUs (AMD EPYC).", "PBEsol single points on r²SCAN's structures, in the DFT code, 2 runs (72 atoms): 64 to 126 s each on 16 vCPUs (AMD EPYC).", "RPBE search for the perfect crystal's volume, in the DFT code (1 atoms): 5 s on 8 vCPUs (AMD EPYC).", "RPBE single points on r²SCAN's structures, in the DFT code, 2 runs (72 atoms): 50 to 152 s each on 16 vCPUs (AMD EPYC)."]}